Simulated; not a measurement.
{"property": "migration barrier, by several methods", "host": "GaSb", "host_structure": "zinc-blende", "defect": "interstitial S", "charge": 0, "unpaired_electrons": 0, "definition": "The highest point of the lowest path that was found on which the guest can travel without end in at least one direction, counted from the defect's lowest form (a form is a relaxed local minimum), at a fixed charge and spin. As for diffusion in equilibrium, the path needn't pass through that form, though a guest that starts there has to get out of it first. The guest may take a host atom's site while that atom stays beside it (within 3.3 Å for the lowest form, unless the path has a lower one, and about 4.7 Å on the way, or 0.3 Å more in the larger cell). It leaves out the energy to form the defect, and any trapping at others. That path is r²SCAN's, for travel in all three dimensions. A rough first look in r²SCAN tried the charges +2, 0 and −2, and set aside +2 and −2, for which it had no lowest form that held its carriers. This one was taken as the only one left. It needn't be the stable one at a given Fermi level.", "in_every_method": "The structures are r²SCAN's, in fixed supercells on the host's r²SCAN lattice, and the other methods' values are at those. A method shares the doubts of those that it builds on. There is no zero-point, thermal or spin–orbit term, and the two functionals have no added dispersion term. The values are for supercells with no spin polarisation, and a state with opposite moments on two parts of the defect can be lower.", "check_against_measurements": "The measured barriers were of guests and vacancies, mostly in silicon, all under 2.1 eV, and none of a halogen. RPA+ and CCSD(T) came no nearer than r²SCAN. The search can miss a lower form or path, which no later method would mend, and a measured barrier can include trapping or be along a harder direction.", "methods": [{"method": "r²SCAN", "program": "dft", "how": "Plane-wave PAW DFT, on the host's r²SCAN lattice, with the supercell fixed and all atoms free. Forms were relaxed from many starts and joined by climbing-image elastic bands, in r²SCAN at 420 eV, in 64 sites with 2×2×2 k-points. The search then went on from its low forms and hops in 128 sites with one mean-value k-point. In all it took 63 relaxations and 43 bands in r²SCAN. r²SCAN's barrier is from single points on the deciding structures, at 520 eV with 2×2×2 k-points. Those runs were made earlier, and aren't among the times below.", "known_error": "It missed 20 measured barriers in covalent semiconductors by 0.11 eV on average (at worst 0.75 too low).", "doubts": ["Some of these results are doubtful; see the notes after them."], "barrier_eV": 0.81, "notes_on_the_results": {"doubts": ["The final single points moved r²SCAN's barrier by -0.23 eV, so it depends on the k-points, or on which electronic state a run finds."]}}, {"method": "HSE06", "program": "dft", "how": "r²SCAN's value, plus the change from r²SCAN to HSE06 in self-consistent single points, in 64 sites at 520 eV with 2×2×2 k-points.", "known_error": "It missed 20 measured barriers in covalent semiconductors by 0.14 eV on average (at worst 0.76 too low).", "barrier_eV": 0.85}, {"method": "RPA+ on r²SCAN's orbitals", "program": "dft", "how": "r²SCAN's value, plus the change from r²SCAN to exact exchange with random-phase correlation and a local short-range correction, evaluated once on r²SCAN's orbitals. That is for the whole cell of 64 sites at 500 eV, without the cores' correlation, at the one k-point (½, ½, 0).", "known_error": "It missed 19 measured barriers in covalent semiconductors by 0.11 eV on average (at worst 0.78 too low). Another k-point moved its change by up to 0.24 eV in a test with a small gap, and by 0.03 or less in four others.", "barrier_eV": 0.81, "each_run_with_its_scf": ["41.3 minutes on 32 vCPUs, with 29 GiB", "43.3 minutes on 32 vCPUs, with 29 GiB"]}, {"method": "RPA+ on HSE06's orbitals", "program": "dft", "how": "HSE06's value, plus the change from HSE06 to exact exchange with random-phase correlation and a local short-range correction, evaluated once on HSE06's orbitals. That is for the whole cell of 64 sites at 500 eV, without the cores' correlation, at the one k-point (½, ½, 0).", "known_error": "It missed 20 measured barriers in covalent semiconductors by 0.11 eV on average (at worst 0.77 too low). Other k-points moved its change by up to 0.05 eV in five hops in Si and Ge.", "barrier_eV": 0.82, "each_run_with_its_scf": ["61.7 minutes on 32 vCPUs, with 37 GiB", "58.6 minutes on 32 vCPUs, with 37 GiB"]}, {"method": "CCSD(T) embedded in RPA+", "program": "dft", "how": "The value in RPA+ on HSE06's orbitals, plus the change when coupled cluster with singles, doubles and perturbative triples replaces it for 64 electrons on and around 1 S, 1 Sb and 4 Ga, in the same cell and at the same k-point. It keeps about 8 to 11 virtual natural orbitals for each occupied one, with an MP2 correction for more. The rest of the crystal stays in RPA+.", "known_error": "It missed 20 measured barriers in covalent semiconductors by 0.11 eV on average (at worst 0.73 too low). A larger region or more virtual orbitals moved it by up to 0.03 eV in five simple closed-shell hops.", "barrier_eV": 0.78, "each_run_with_its_scf_and_rpa": ["109.4 minutes on 60 vCPUs, with 51 GiB", "158.7 minutes on 60 vCPUs, with 51 GiB"]}], "warnings_in_those_runs": {"correlation_precision": "With these settings, the correlated method runs partly below double precision."}, "structures": {"about": "r²SCAN's places in the smaller cell, in Å, of the atoms near the change, at the minimum and then at the saddle, where like atoms are paired by nearness. The saddle needn't lie beside the minimum, so the arrows needn't show a single hop, and an atom's periodic image may be nearer to the guest than the place that is shown. A star marks CCSD(T)'s region.", "unit_cell_ang": [[6.132, 0.0, 0.0], [0.0, 6.132, 0.0], [0.0, 0.0, 6.132]], "supercell_ang": [[0.0, 0.0, 12.265], [12.265, 0.0, 0.0], [0.0, 12.265, 0.0]], "atoms": ["S* 0.00 0.00 0.00 → -0.53 -0.19 -0.10", "Sb* -1.40 -0.23 -1.92 → -0.91 0.18 -2.43", "Ga* 0.95 1.96 0.40 → 0.69 1.77 0.39", "Ga* -2.68 -1.56 0.01 → -2.49 -1.41 0.37", "Ga* -2.53 1.85 -3.05 → -2.66 1.92 -3.17", "Ga* 0.57 -1.46 -3.18 → 0.79 -1.53 -3.32", "Sb 2.40 0.27 1.85 → 2.27 0.17 1.75"]}, "run_times": ["r²SCAN single point, in the DFT code, 2 runs (65 atoms): 38 to 43 s each on 16 vCPUs (AMD EPYC).", "HSE06 single point, in the DFT code, 2 runs (65 atoms): 254 to 295 s each on 16 vCPUs (AMD EPYC).", "RPA+ single point on r²SCAN's orbitals, in the DFT code, 2 runs (65 atoms): 2,482 to 2,600 s each on 32 vCPUs (AMD EPYC).", "RPA+ single point on HSE06's orbitals, in the DFT code, 2 runs (65 atoms): 3,517 to 3,704 s each on 32 vCPUs (AMD EPYC).", "CCSD(T) within RPA+ single point on HSE06's orbitals, in the DFT code, with no result, 2 runs (65 atoms): 5,106 to 5,191 s each on 32 vCPUs (AMD EPYC).", "CCSD(T) within RPA+ single point on HSE06's orbitals, in the DFT code, 2 runs (65 atoms): 6,567 to 9,522 s each on 60 vCPUs (Intel Xeon)."]}